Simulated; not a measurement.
{"series": "The Σ33 (714)[11-2] symmetric tilt boundary in CsCl type crystals", "what_changes": "the crystal", "about": "These values are gathered from the members' own records, and the series may have further members that aren't given here. A pair of members is compared in the methods that have both. The methods disagree on it if two put it in opposite orders, each by more than any stated margin, and it's otherwise too close to tell if one is within that margin. Signs are counted likewise. A percentage is null where the mean size is within the margin. Agreement between methods doesn't show that they're right.", "quantities": [{"quantity": "the boundary's energy, in J/m²", "methods_and_checks": [{"for": ["CoAl"], "about": "DFT at 0 K in the DFT code, on the lowest form that a search with potentials found, but for any that was set aside. The boundary has the crystal's own composition. The parted faces keep the boundary's repeat, with no larger reconstruction, and may keep part of the boundary. A larger repeat or a further search may find a weaker cut. Our energies of conducting compounds' boundaries have no lab check, as we found no usable measurement."}, {"for": ["IrAl", "NiAl", "RhAl", "RuAl"], "about": "DFT at 0 K in the DFT code, on the lowest form that a search with potentials found, but for any that was set aside. r²SCAN relaxed it, and PBEsol and RPBE are single points, scaled to their own bulk volumes. The boundary has the crystal's own composition. The parted faces keep the boundary's repeat, with no larger reconstruction, and may keep part of the boundary. A larger repeat or a further search may find a weaker cut. Our energies of conducting compounds' boundaries have no lab check, as we found no usable measurement."}], "members": [{"member": "CoAl"}, {"member": "IrAl", "r²SCAN": 1.593, "PBEsol": 1.542, "RPBE": 1.338}, {"member": "NiAl", "r²SCAN": 1.336, "PBEsol": 1.261, "RPBE": 1.097}, {"member": "RhAl", "r²SCAN": 1.673, "PBEsol": 1.627, "RPBE": 1.414}, {"member": "RuAl", "note": "With all its atoms free, the cleaved cell's thin grains or its second boundary changed, and r²SCAN's work of separation was 3.60 J/m². So the half of it around that boundary was held, which can leave the work a few per cent high.", "r²SCAN": 1.769, "PBEsol": 1.764, "RPBE": 1.573}]}, {"quantity": "the work of separation, in J/m²", "methods_and_checks": [{"for": ["CoAl"], "about": "DFT at 0 K in the DFT code, on the lowest form that a search with potentials found, but for any that was set aside. The boundary has the crystal's own composition. The parted faces keep the boundary's repeat, with no larger reconstruction, and may keep part of the boundary. A larger repeat or a further search may find a weaker cut. Our energies of conducting compounds' boundaries have no lab check, as we found no usable measurement."}, {"for": ["IrAl", "NiAl", "RhAl", "RuAl"], "about": "DFT at 0 K in the DFT code, on the lowest form that a search with potentials found, but for any that was set aside. r²SCAN relaxed it, and PBEsol and RPBE are single points, scaled to their own bulk volumes. The boundary has the crystal's own composition. The parted faces keep the boundary's repeat, with no larger reconstruction, and may keep part of the boundary. A larger repeat or a further search may find a weaker cut. Our energies of conducting compounds' boundaries have no lab check, as we found no usable measurement."}], "members": [{"member": "CoAl"}, {"member": "IrAl", "r²SCAN": 3.21, "PBEsol": 3.42, "RPBE": 2.65}, {"member": "NiAl", "r²SCAN": 3.04, "PBEsol": 3.18, "RPBE": 2.47}, {"member": "RhAl", "r²SCAN": 2.95, "PBEsol": 3.17, "RPBE": 2.4}, {"member": "RuAl", "note": "With all its atoms free, the cleaved cell's thin grains or its second boundary changed, and r²SCAN's work of separation was 3.60 J/m². So the half of it around that boundary was held, which can leave the work a few per cent high.", "r²SCAN": 3.61, "PBEsol": 3.87, "RPBE": 3.06}]}, {"quantity": "the excess volume, in Å³/Å²", "methods_and_checks": [{"for": ["CoAl"], "about": "DFT at 0 K in the DFT code, on the lowest form that a search with potentials found, but for any that was set aside. The boundary has the crystal's own composition. The parted faces keep the boundary's repeat, with no larger reconstruction, and may keep part of the boundary. A larger repeat or a further search may find a weaker cut. Our energies of conducting compounds' boundaries have no lab check, as we found no usable measurement."}, {"for": ["IrAl", "NiAl", "RhAl", "RuAl"], "about": "DFT at 0 K in the DFT code, on the lowest form that a search with potentials found, but for any that was set aside. r²SCAN relaxed it, and PBEsol and RPBE are single points, scaled to their own bulk volumes. The boundary has the crystal's own composition. The parted faces keep the boundary's repeat, with no larger reconstruction, and may keep part of the boundary. A larger repeat or a further search may find a weaker cut. Our energies of conducting compounds' boundaries have no lab check, as we found no usable measurement."}], "members": [{"member": "CoAl"}, {"member": "IrAl", "r²SCAN": 0.5}, {"member": "NiAl", "r²SCAN": 0.35}, {"member": "RhAl", "r²SCAN": 0.46}, {"member": "RuAl", "note": "With all its atoms free, the cleaved cell's thin grains or its second boundary changed, and r²SCAN's work of separation was 3.60 J/m². So the half of it around that boundary was held, which can leave the work a few per cent high.", "r²SCAN": 0.32}]}]}